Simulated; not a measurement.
{"series": "Pairs of a vacancy of B with a defect on a site of N in zinc-blende BN, at the charge -1", "what_changes": "the partner", "about": "These values are gathered from the members' own records, and the series may have further members that aren't given here. A pair of members is compared in the methods that have both. The methods disagree on it if two put it in opposite orders, each by more than any stated margin, and it's otherwise too close to tell if one is within that margin. Signs are counted likewise. A percentage is null where the mean size is within the margin. Agreement between methods doesn't show that they're right.", "quantities": [{"quantity": "the relaxation volume with the Fermi level tied to the valence band's edge, in Å³", "methods_and_checks": ["Plane-wave PAW DFT, from supercells' stresses, with each method on its own lattice. Against measurements, and as a share of their mean size, HSE06 missed the volumes of 12 dopants in Si, Ge, GaAs and diamond by 20% on average, the pressure shifts of 16 levels in Si, Ge, GaAs and InP by 19%, and the traceless dipoles of 6 defects in Si and diamond by 26%, with every clear sign right. Most of those levels' shifts are largely the band's own. No other host was checked, and so no oxide or nitride."], "members": [{"member": "C on a site of N", "HSE06": 2.6, "DD-r²SCAN": 2.7, "r²SCAN": 2.6}, {"member": "O on a site of N", "HSE06": 1.1, "DD-r²SCAN": 1.1, "r²SCAN": 1.0}, {"member": "S on a site of N", "HSE06": 6.2, "DD-r²SCAN": 6.3, "r²SCAN": 6.6}, {"member": "a vacancy of N", "HSE06": -1.1, "DD-r²SCAN": -1.0, "r²SCAN": -1.1}], "agreement": {"margin": 0.7, "all methods": {"on_each_member's_sign": {"agree": 4, "disagree": 0}, "on_each_pair's_order": {"agree": 6, "disagree": 0}}, "DD-r²SCAN against HSE06": {"on_each_member's_sign": {"agree": 4, "disagree": 0}, "on_each_pair's_order": {"agree": 6, "disagree": 0}, "mean_difference": 0.075, "mean_absolute_difference_as_percent_of_the_mean_size": 2.7, "mean_absolute_difference_in_changes_between_members_as_percent_of_their_mean_size": 1.3}, "r²SCAN against HSE06": {"on_each_member's_sign": {"agree": 4, "disagree": 0}, "on_each_pair's_order": {"agree": 6, "disagree": 0}, "mean_difference": 0.075, "mean_absolute_difference_as_percent_of_the_mean_size": 4.5, "mean_absolute_difference_in_changes_between_members_as_percent_of_their_mean_size": 6.4}}}]}